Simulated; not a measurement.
{"film": "amorphous In–Ga–Zn oxide (In:Ga:Zn = 4:2:3)", "defect": "an added N₂ molecule", "series": "N₂ molecules in amorphous In–Ga–Zn oxide (In:Ga:Zn = 4:2:3), from site to site", "method": "Plane-wave PAW DFT in our DFT code, at the one k-point (¼, ¼, ¼) and at the film's own fixed lattice. r²SCAN found the structures, with the middle of a smooth cutoff at 330 eV in the searches and then at 540 eV. HSE06, DD-PBE0 and HISS are single points at those structures, at 510 eV. DD-PBE0 has 1/ε∞ = 0.267 of exact exchange, by the film's calculated ε∞, and HISS is a double range-separated hybrid. An even number of electrons was relaxed without spin, and then tested for a lower magnetic state in r²SCAN, but not in the hybrids. \"HSE06, relaxed\" is no single point, but has each structure converged again in HSE06. At each charge DFT relaxed starting structures about the site. Where a first round of those gave a form of the wanted sort, with an even number of electrons, a learned potential proposed more. The lowest form of that sort was taken, which needn't be the lowest in the cell. Where hops were searched, it then settled, step by step, into any lower minimum that it reaches with its charge kept, either over less than 0.2 eV or, if that minimum is no hop away, by a way no higher than its lowest hop. The film wasn't annealed about it. Only whole, neutral N₂ was searched. The first starts lay within about 3.5 Å of the chosen O, and were followed wherever they relaxed to. No dispersion correction was added, which would lower a molecule's energy in the film. Its turning and rattling are treated as harmonic vibrations, which is crude in a wide void. A hop moves the defect by over 1.5 Å, or changes which anions are bonded to each other. It keeps its charge all the way, and in r²SCAN has a barrier back of at least 0.15 eV. Ways on which the charge leaves for a band weren't aimed at, and don't count. A hop may only cross the void that it's in, and leaving that can take several times as much, so the lowest doesn't show how mobile it is. It starts beside its cell's widest void, so the barriers to leaving that are probably higher than those between narrower places. A hop's barrier is r²SCAN's highest saddle over the start, with no zero-point energy or correction for images. Where it has several, those within 0.1 eV of that one were tested too, and some lower ones, as where its prefactor is large. Its rate adds the waiting time over any of them that lengthens the wait by a quarter or more in some method. An untested one may still be the slowest. A rate is along that one way, and counts no time in any minimum but the start. A hop's end may fall further. A single hop may be undone, so these aren't the activation energies of diffusion. Climbing-image nudged elastic bands (NEBs) ran towards the likeliest neighbouring minima. A saddle was sought at each hump, and any that converged was relaxed down both sides, until saddles, or NEBs with no hump, joined the two ends, or a few rounds had run. The lowest hops found are given, with each sort of end in turn. Rates are from harmonic transition-state theory with quantum modes and no thermal expansion, times Skodje and Truhlar's tunnelling factor for a parabolic barrier. A prefactor is one saddle's rate divided by exp(−barrier/kT), so it includes the zero-point energy, which the barrier leaves out. Every method's rate has r²SCAN's prefactor, in which any other mode within 15 cm⁻¹ of zero counts as 15. The modes are the whole cell's, at the lower cutoff. Structures and charges are r²SCAN's. A way that was still unjoined after a few rounds of NEBs was dropped, unless those put it under every joined hop, in which case more were run. In, Ga and Zn count as bonded to O, F or N within 2.65, 2.35 and 2.5 Å, and to Cl within 0.35 more. Two anions are bonded within 2.1 Å, or 2.3 with Cl. A metal's count of O leaves out an added O₂. Its bond to O is broken or made if it passes that length by 0.15 Å on both sides.", "film's_making": "The film is modelled by 6 cubic, periodic and stoichiometric cells of 168 atoms, with no surface and no hydrogen of their own. A learned potential cooled each from a melt, at 10 K/ps from 1,900 to 700 K, at no pressure. 2 more of this film's cells were dropped for beginning to crystallise. r²SCAN relaxed the cells to zero pressure, though a cube keeps a shear stress of about 1 GPa, and aged them: it put a vacancy (neutral, and +2) or a proton at each O, or a hydride beside each metal atom, relaxed, undid that and relaxed again, and kept any form that was over 0.04 eV lower with no O–O or metal–metal bond. A wider search can still find lower ones. A sputtered or ALD film isn't made so, and its structure may differ.", "known_errors": "At 14 sites of seven such defects in two compositions, r²SCAN's search was repeated with about twice the starts and paths. Two, of F and Cl in an O's place, found lower starts and hadn't ended. Of the others' 14 lowest barriers, eight stayed within 0.05 eV, and six fell, by 3 to 23%, so a lower hop is often missed. Converged again in cells four times as large, in r²SCAN at the lower cutoff, 13 barriers moved by 0.06 eV (root mean square; 4% of their mean), and one of them by about 20%. Another, which moves 26 atoms, didn't converge there. At the same structures, 94 r²SCAN barriers, none of them O₂'s, differed in VASP by 0.05 eV (root mean square; 4% of their mean), and the oxide ion's by 9%. Against the RPA at the same structures, 131 barriers of F, Cl, N₂ and the oxide ion differed by 8% in r²SCAN, 4% in HSE06, 5% in DD-PBE0 and 14% in HISS (root mean squares, over their mean of 1.3 eV). These defects' prefactors weren't tested, and nor was the harmonic approximation.", "lab_check": "We know of no measured barrier or rate that is surely this defect's, so these values are unchecked.", "cell": {"atoms": "In32 Ga16 Zn24 O96", "side_Å": 12.93, "film's_density_g/cm³": 6.04}, "site": "cell 2, site 95, an O that was chosen beside its cell's widest void", "charges": [{"charge": "0", "start": {"it_is": "an N₂ molecule", "bonds": ["N–N at 1.096 Å"], "its_anions": [{"atom": "N", "its_metals_(and_how_many_O_each_has)": "none", "Bader_charge_e": -0.1}, {"atom": "N", "its_metals_(and_how_many_O_each_has)": "none", "Bader_charge_e": -0.03}]}, "search": "12 relaxations at neighbouring places, 9 NEBs and 8 saddles, some of which may be the same", "hops": [{"hop": "N₂ moves to another place", "its_move_Å": 3.1, "saddles_on_the_way": 1, "film's_change": {"furthest_move": "N by 3.14 Å", "move_over_0.5_Å": "2 N, 5 O and 1 Zn", "bonds_broken": "1 In–O, 1 Ga–O and 2 Zn–O", "bonds_made": "1 Zn–O"}, "saddle": {"its_unstable_mode_moves_most": "N", "bonds": ["N–N at 1.100 Å"], "its_anions": [{"atom": "N", "its_metals_(and_how_many_O_each_has)": "none", "Bader_charge_e": -0.03}, {"atom": "N", "its_metals_(and_how_many_O_each_has)": "none", "Bader_charge_e": -0.1}], "atoms_within_3.5_Å_of_the_moving_N_xyz": "N 0.00 0.00 0.00; N -1.06 0.16 -0.24; O 1.54 0.54 -1.75; O -0.33 0.48 2.33; O -0.92 -2.40 0.75; Ga 1.42 1.12 1.99; Zn -0.18 0.80 -2.56; O 1.10 2.41 0.62; O -1.08 -0.93 -2.37; Ga -0.54 -1.39 2.34; Ga -1.10 -2.37 -1.21; In -1.35 2.29 1.50; Zn 2.47 1.86 -0.82; O 2.89 0.12 1.57; O -2.20 2.43 -0.42; O 1.92 -2.85 0.13", "imaginary_wavenumber_cm⁻¹": 80}, "end": {"it_is": "an N₂ molecule", "bonds": ["N–N at 1.099 Å"], "its_anions": [{"atom": "N", "its_metals_(and_how_many_O_each_has)": "In at 2.45 Å (5 O)", "Bader_charge_e": -0.12}, {"atom": "N", "its_metals_(and_how_many_O_each_has)": "Zn at 2.37 Å (4 O)", "Bader_charge_e": -0.02}]}, "end_over_the_start_eV": {"r²SCAN": 1.14, "HSE06": 1.11, "DD-PBE0": 1.12, "HISS": 1.12, "HSE06, relaxed": 1.11}, "barrier_eV": {"r²SCAN": 1.34, "HSE06": 1.3, "DD-PBE0": 1.3, "HISS": 1.31, "HSE06, relaxed": 1.31}, "barrier's_range_across_methods": {"eV": 0.05, "percent_of_their_mean": 4}, "zero-point_change_eV": 0.03, "rates": {"100 °C": {"prefactor_THz": 0.092, "log10_of_the_rate_per_second": {"r²SCAN": -7.2, "HSE06": -6.5, "DD-PBE0": -6.6, "HISS": -6.7, "HSE06, relaxed": -6.7}, "range_in_decades": 0.7}, "250 °C": {"prefactor_THz": 0.1, "log10_of_the_rate_per_second": {"r²SCAN": -1.9, "HSE06": -1.5, "DD-PBE0": -1.5, "HISS": -1.6, "HSE06, relaxed": -1.6}, "range_in_decades": 0.5}, "400 °C": {"prefactor_THz": 0.1, "log10_of_the_rate_per_second": {"r²SCAN": 1.0, "HSE06": 1.3, "DD-PBE0": 1.3, "HISS": 1.2, "HSE06, relaxed": 1.2}, "range_in_decades": 0.4}}}], "barriers_of_the_other_hops_that_were_found,_in_r²SCAN_at_the_lower_cutoff_eV": [2.16, 3.12], "notes": ["r²SCAN's search also met a minimum 0.54 eV under the start, with the defect 5.9 Å away and 4 of the atoms moved by over 0.5 Å."]}], "note_on_the_runs": "A run of rough relaxations has up to four, with the time of all and the steps of the longest.", "run_times": ["rough r²SCAN relaxations of a search, in our DFT code, 3 runs (170 atoms): 524 to 2,087 s each on 4 vCPUs (AMD EPYC, Intel Xeon).", "rough r²SCAN bands, with their saddles and descents, in our DFT code, 9 runs (170 atoms): 219 to 7,771 s each on 4 vCPUs (AMD EPYC, Intel Xeon).", "r²SCAN saddle search and single point, in our DFT code (170 atoms): 357 s on 8 vCPUs (AMD EPYC).", "single points in HSE06, DD-PBE0, HISS, with the search for lower states, in our DFT code, 2 runs (170 atoms): 43 to 51 s each on one H100.", "HSE06 saddle search and single point, in our DFT code (170 atoms): 32 s on one H100.", "r²SCAN relaxation and single point, in our DFT code (170 atoms): 322 s on 8 vCPUs (AMD EPYC).", "HSE06 relaxation and single point, in our DFT code (170 atoms): 30 s on one H100.", "the whole cell's rough r²SCAN force constants, by finite differences, in our DFT code, 2 runs (170 atoms): 212 to 216 s each on one H100."]}